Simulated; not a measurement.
{"series": "Wet etching by water, helped by NH₃, with 3 further water molecules: Ge(GeH₃)–GeH₃, with H or OH on the centre", "what_changes": "the number of OH groups on the centre", "about": "These values are gathered from the members' own records, and the series may have further members that aren't given here. A pair of members is compared in the methods that have both. The methods disagree on it if two put it in opposite orders, each by more than any stated margin, and it's otherwise too close to tell if one is within that margin. Signs are counted likewise. A percentage is null where the mean size is within the margin. Agreement between methods doesn't show that they're right.", "quantities": [{"quantity": "the free-energy barrier at 25 °C, in kJ/mol, as the largest rise from the separate reactants, their complex or an intermediate", "methods_and_checks": ["Each cluster is a free molecule, whose name gives the bond that breaks after a dash, or as atoms 1 and 2 of its SMILES, and one step's rate isn't a film's etch rate. The functionals' values are def2-TZVPD single points by PySCF 2.15.1, in SMD water unless another continuum is named, on B3LYP-D4's structures, which a learned potential proposed, and with B3LYP-D4's vibrations. Any CCSD(T) is Psi4 1.11's DLPNO, with MP2's correction to the basis limit and ωB97M-V's solvation. The separate reactants are the cluster alone, and the etchant with its waters, each at 1 mol/L but for water, which is pure. Every method's barrier is along the path whose top is the lowest found by ωB97M-V, though it may start from a minimum beside that path, and every method's highest free energy is on that same path, which needn't be the lowest by the other methods. These calculations missed their check against measurements. ωB97M-V's barriers are 13 kJ/mol (17%) off on average for molecules in water, and order 49 of 53 clearly different pairs rightly, but its differences are about as far off as the measured ones are large. Against films' etch rates it's 27 kJ/mol (30%) off for Si, Ge and their compounds, and 44 (54%) too low for metals' oxides. It orders only 24 of 35 clear pairs of films rightly, and wrongly makes nitride faster than silica in dilute HF, and Ge slower than Si in H₂O₂.", "Water's own path also runs in such a bath, so a barrier above water's doesn't mean that this etchant slows the step."], "members": [{"member": "GeH₂(GeH₃)–GeH₃", "note": "Direct.", "ωB97M-V": 145.1, "PBE0-D3(BJ)": 133.0, "r²SCAN-D4": 129.1, "LC-ωPBE-D3(BJ)": 145.5, "ωB97M-V in C-PCM": 148.2}, {"member": "GeH(GeH₃)(OH)–GeH₃", "note": "Associative.", "ωB97M-V": 116.0, "PBE0-D3(BJ)": 107.0, "r²SCAN-D4": 97.9, "LC-ωPBE-D3(BJ)": 118.1, "ωB97M-V in C-PCM": 115.7}, {"member": "Ge(GeH₃)(OH)₂–GeH₃", "note": "Associative.", "ωB97M-V": 105.8, "PBE0-D3(BJ)": 96.8, "r²SCAN-D4": 85.0, "LC-ωPBE-D3(BJ)": 109.4, "ωB97M-V in C-PCM": 98.3}], "agreement": {"margin": 4.0, "all methods": {"on_each_member's_sign": {"agree": 3, "disagree": 0}, "on_each_pair's_order": {"agree": 3, "disagree": 0}}, "PBE0-D3(BJ) against ωB97M-V": {"on_each_member's_sign": {"agree": 3, "disagree": 0}, "on_each_pair's_order": {"agree": 3, "disagree": 0}, "mean_difference": -10.0, "mean_absolute_difference_as_percent_of_the_mean_size": 8.2, "mean_absolute_difference_in_changes_between_members_as_percent_of_their_mean_size": 7.9}, "r²SCAN-D4 against ωB97M-V": {"on_each_member's_sign": {"agree": 3, "disagree": 0}, "on_each_pair's_order": {"agree": 3, "disagree": 0}, "mean_difference": -18.3, "mean_absolute_difference_as_percent_of_the_mean_size": 15.0, "mean_absolute_difference_in_changes_between_members_as_percent_of_their_mean_size": 12.2}, "LC-ωPBE-D3(BJ) against ωB97M-V": {"on_each_member's_sign": {"agree": 3, "disagree": 0}, "on_each_pair's_order": {"agree": 3, "disagree": 0}, "mean_difference": 2.03, "mean_absolute_difference_as_percent_of_the_mean_size": 1.7, "mean_absolute_difference_in_changes_between_members_as_percent_of_their_mean_size": 8.1}, "ωB97M-V in C-PCM against ωB97M-V": {"on_each_member's_sign": {"agree": 3, "disagree": 0}, "on_each_pair's_order": {"agree": 3, "disagree": 0}, "mean_difference": -1.57, "mean_absolute_difference_as_percent_of_the_mean_size": 3.0, "mean_absolute_difference_in_changes_between_members_as_percent_of_their_mean_size": 27.0}}}, {"quantity": "the path's highest free energy above the separate reactants at 25 °C, in kJ/mol", "methods_and_checks": ["Each cluster is a free molecule, whose name gives the bond that breaks after a dash, or as atoms 1 and 2 of its SMILES, and one step's rate isn't a film's etch rate. The functionals' values are def2-TZVPD single points by PySCF 2.15.1, in SMD water unless another continuum is named, on B3LYP-D4's structures, which a learned potential proposed, and with B3LYP-D4's vibrations. Any CCSD(T) is Psi4 1.11's DLPNO, with MP2's correction to the basis limit and ωB97M-V's solvation. The separate reactants are the cluster alone, and the etchant with its waters, each at 1 mol/L but for water, which is pure. Every method's barrier is along the path whose top is the lowest found by ωB97M-V, though it may start from a minimum beside that path, and every method's highest free energy is on that same path, which needn't be the lowest by the other methods. These calculations missed their check against measurements. ωB97M-V's barriers are 13 kJ/mol (17%) off on average for molecules in water, and order 49 of 53 clearly different pairs rightly, but its differences are about as far off as the measured ones are large. Against films' etch rates it's 27 kJ/mol (30%) off for Si, Ge and their compounds, and 44 (54%) too low for metals' oxides. It orders only 24 of 35 clear pairs of films rightly, and wrongly makes nitride faster than silica in dilute HF, and Ge slower than Si in H₂O₂.", "Water's own path also runs in such a bath, so a barrier above water's doesn't mean that this etchant slows the step."], "members": [{"member": "GeH₂(GeH₃)–GeH₃", "ωB97M-V": 145.1, "PBE0-D3(BJ)": 133.0, "r²SCAN-D4": 129.1, "LC-ωPBE-D3(BJ)": 145.5, "ωB97M-V in C-PCM": 148.2}, {"member": "GeH(GeH₃)(OH)–GeH₃", "ωB97M-V": 116.0, "PBE0-D3(BJ)": 107.0, "r²SCAN-D4": 97.9, "LC-ωPBE-D3(BJ)": 118.1, "ωB97M-V in C-PCM": 115.7}, {"member": "Ge(GeH₃)(OH)₂–GeH₃", "ωB97M-V": 105.8, "PBE0-D3(BJ)": 96.8, "r²SCAN-D4": 85.0, "LC-ωPBE-D3(BJ)": 109.4, "ωB97M-V in C-PCM": 98.3}], "agreement": {"margin": 4.0, "all methods": {"on_each_member's_sign": {"agree": 3, "disagree": 0}, "on_each_pair's_order": {"agree": 3, "disagree": 0}}, "PBE0-D3(BJ) against ωB97M-V": {"on_each_member's_sign": {"agree": 3, "disagree": 0}, "on_each_pair's_order": {"agree": 3, "disagree": 0}, "mean_difference": -10.0, "mean_absolute_difference_as_percent_of_the_mean_size": 8.2, "mean_absolute_difference_in_changes_between_members_as_percent_of_their_mean_size": 7.9}, "r²SCAN-D4 against ωB97M-V": {"on_each_member's_sign": {"agree": 3, "disagree": 0}, "on_each_pair's_order": {"agree": 3, "disagree": 0}, "mean_difference": -18.3, "mean_absolute_difference_as_percent_of_the_mean_size": 15.0, "mean_absolute_difference_in_changes_between_members_as_percent_of_their_mean_size": 12.2}, "LC-ωPBE-D3(BJ) against ωB97M-V": {"on_each_member's_sign": {"agree": 3, "disagree": 0}, "on_each_pair's_order": {"agree": 3, "disagree": 0}, "mean_difference": 2.03, "mean_absolute_difference_as_percent_of_the_mean_size": 1.7, "mean_absolute_difference_in_changes_between_members_as_percent_of_their_mean_size": 8.1}, "ωB97M-V in C-PCM against ωB97M-V": {"on_each_member's_sign": {"agree": 3, "disagree": 0}, "on_each_pair's_order": {"agree": 3, "disagree": 0}, "mean_difference": -1.57, "mean_absolute_difference_as_percent_of_the_mean_size": 3.0, "mean_absolute_difference_in_changes_between_members_as_percent_of_their_mean_size": 27.0}}}]}